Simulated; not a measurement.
{"formula": "Fr2Te5", "space_group": "C2/m", "property": "orbital make-up of the electronic states", "method": {"name": "r²SCAN+rVV10, with Löwdin's projections of the states", "program": "our DFT code", "known_error": "In our tests on 61 crystals, our DFT code and VASP agreed within 0.05 eV on a centre and 1 point on a share nine times in ten, but another choice of orbitals often changes a share by 10 to 60% of itself, and typically moves a centre by 0.1 eV, or by 0.3 for an early metal's d and 0.7 for a metal's p."}, "notes": ["Our DFT code projects the states on free atoms' orbitals, made orthogonal by Löwdin's method, and our own script averages over energy, so counts and shares are approximate.", "A shell's centre is the mean energy of the middle 80% of its filled states, over all its element's atoms, and its marks are the means around their 10% and 90% points. Its count includes its share of the bonds, so a formally empty shell has one too.", "Energies are from the valence-band top, and states are counted down to −17 eV. A shell may have gaps between its marks, so its centre is a mean and needn't be a level. Weight in a distant band can pull a mark far out, and the centre too.", "The shares of the highest filled and the lowest empty state are means over any states that are degenerate with them. Those within 0.3 eV can differ, since a flatter band nearby can outweigh that state.", "The rest of the states lies in shells that aren't named, such as most elements' outer s, or in no orbital, as between the atoms. Most metals' empty p shells aren't projected on, so their neighbours' counts and shares take in part of that weight.", "These states are calculated without spin–orbit coupling, which would split Te 5p.", "The remaining notes are on the crystal's structure and ground state.", "Nearly all the compounds of Fr from which the hull is built are copies of like elements' compounds, so a missing competing phase is likelier than usual.", "Without spin–orbit coupling, a narrow gap in r²SCAN+rVV10 of a compound of Sb, Te, Hg or Tl can be too wide as well as too narrow."], "values": {"filled_shells": {"Te 5s": {"electrons_per_atom": 1.9, "centre_eV": -10.88, "lower_mark_eV": -12.6, "upper_mark_eV": -7.3}, "Te 5p": {"electrons_per_atom": 4.3, "centre_eV": -2.35, "lower_mark_eV": -5.3, "upper_mark_eV": -0.6}}, "shares_within_0.3_eV_of_the_valence_band_top_percent": {"Te 5p": 94, "Te 5s": 3, "the rest": 4}, "shares_within_0.3_eV_of_the_conduction_band_bottom_percent": {"Te 5p": 84, "Te 5s": 10, "the rest": 6}, "shares_of_the_highest_filled_state_percent": {"Te 5p": 98, "the rest": 2}, "shares_of_the_lowest_empty_state_percent": {"Te 5p": 85, "Te 5s": 12, "the rest": 3}}, "structure": {"cell": {"a": 12.401, "b": 9.539, "c": 5.803, "beta": 118.25}, "sites": [["Fr", "4i", 0.3226, 0, 0.6395], ["Te", "2a", 0, 0, 0], ["Te", "8j", 0.0898, 0.2268, 0.7602]], "relaxed_in": "r²SCAN+rVV10", "starting_structure": "a guess, made by putting other elements into another crystal's structure, with its cell estimated from like compounds, by learned potentials and a fit to DFT's volumes"}, "ground_state": {"method": "r²SCAN+rVV10", "program": "our DFT code", "energy_above_hull_meV_per_atom": 0, "magnetic_order": "none"}, "run_times": {"this_property": ["Our DFT code, r²SCAN+rVV10 single point with density of states (7 atoms, 96 k-points, 704-point k-mesh for the density of states): 19 s on 16 vCPUs (AMD EPYC)."]}}